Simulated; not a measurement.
{"material": "P2₁3 ZrOS(100) on Fm-3m CrN(100)", "family": "junctions of semiconductors and insulators", "design": {"substrate": "CrN", "film": "ZrOS", "fit": 1}, "method": "One abrupt interface between two stoichiometric slabs in vacuum, at 0 K, with the film strained to the substrate. Indices are on the axes of each space group's standard setting. Each crystal was relaxed beforehand in r²SCAN+rVV10 in VASP. The learned potential PET-MAD ranked its faces and endings, and with D3 chose the arrangement, and but for magnetic metals and some other magnets set the film's thinning and inner displacements and each slab's far face, which DFT holds as they are. r²SCAN+rVV10 in our DFT code (PAW, 480 eV, dipole correction) relaxed up to 6 Å on each side of the interface, and the same atoms of each slab alone, for up to three pairs of endings. The values are those of the pair with the highest work of separation less the cost of its two cuts, which is the potential's less what the bare slabs gain in DFT. Band edges are those of the unstrained bulk crystals in HSE06, plus any spin–orbit shift from r²SCAN in VASP, lined up by the atoms' potentials in each slab's middle, and followed to the interface along any field there.", "check_against_measurements": {"summary": "The valence offsets were compared with published measurements on 103 pairs, whatever face was measured, and the conduction offsets on 40, many of them derived from measured gaps. They were 0.91 and 0.93 eV off (root mean square). Half of the valence offsets were within 0.38 eV, but 19 missed by over 1 eV, and the worst by 3.9 eV. Sorted afterwards, those with a face that is said to be made neutral by a partly filled plane, or with a warning of a field, did no better than predicting no change, and those with a gap of over 6 eV were about 1.2 eV off. The work and the dipole are unchecked. About a fifth of the library was added after this comparison: most of its magnets, ordered alloys and semimetals, every crystal of over 24 atoms, and those with Pr, Nd or a noble gas.", "properties": {"valence offset": {"bar": "missed, with a mean error in a change of 0.92 eV, against a bar of 0.35 and 1.76 for predicting no change", "least_change_taken_as_resolved": "0.95 eV"}, "conduction offset": {"bar": "missed, with a mean error in a change of 0.70 eV, against a bar of 0.35 and 1.42 for predicting no change", "least_change_taken_as_resolved": "0.95 eV"}}}, "known_limit": "Our DFT code often warns that a k-mesh, which is shifted off Γ, lacks the crystal's symmetry. For 107 bulk crystals with that warning, the HSE06 gaps were within 0.1 eV of VASP's. Its effect on the slabs is untested.", "warnings": ["Real CrN has another antiferromagnetic order than this one.", "HSE06 can miss a magnet's gap by over 1 eV. It makes those of iron(III)'s and chromium(III)'s oxides too wide, and those of manganese(II)'s compounds too narrow.", "Nothing tests how far the two crystals would react in time, or whether this interface could be grown. Other faces, endings or oxygen contents can give very different values."], "substrate": {"formula": "CrN", "space_group": "Fm-3m", "lattice_lengths_A": [4.15, 4.15, 4.15], "face": "(100)", "cells_in_the_ending": 1, "outer_planes_before_relaxing": "Cr₂N₂, Cr₂N₂ at 2.1 Å", "on_the_relaxed_bare_face": "each element's outermost atom lies at a depth of 0.0 Å for N and 0.1 Å for Cr", "space_group_note": "The group is that without the spins. The cell was relaxed in a magnetic order of lower symmetry.", "hse06_gap_eV": 1.62, "r2scan_rvv10_gap_without_spin_orbit_coupling_eV": 0.29, "spin_orbit_coupling_included": false, "bare_ionisation_energy_eV": 4.92, "bare_electron_affinity_eV": 3.3}, "film": {"formula": "ZrOS", "space_group": "P2_13", "lattice_lengths_A": [5.708, 5.708, 5.708], "face": "(100)", "cells_in_the_ending": 1, "outer_planes_before_relaxing": "Zr, OS at 0.5 Å, OS at 1.5 Å, Zr at 2.0 Å", "on_the_relaxed_bare_face": "each element's outermost atom lies at a depth of 0.0 Å for O, 0.1 Å for S and 0.3 Å for Zr", "note": "The lattice lengths are the unstrained crystal's, and the bare levels the strained film's.", "hse06_gap_eV": 3.48, "r2scan_rvv10_gap_without_spin_orbit_coupling_eV": 2.82, "spin_orbit_coupling_included": true, "bare_ionisation_energy_eV": 6.37, "bare_electron_affinity_eV": 2.88}, "fit": "1 cell of ZrOS(100) on 2 of CrN(100), with [001] along [01-1], in 34.4 Å² and 130 atoms; the film is strained by +4.6% and +1.0% in the plane and −2.9% along its normal", "values": {"valence_offset_eV": -1.45, "conduction_offset_eV": 0.42, "work_of_separation_J_per_m2": 1.97, "shortest_distance_across_A": 2.08, "interface_dipole_eV": 0.0, "alignment": "straddling (type I), with the lower conduction edge in CrN and the higher valence edge in CrN"}, "standard_errors": {}, "definitions": {"valence_offset_eV": "The film's valence edge less the substrate's.", "conduction_offset_eV": "The film's conduction edge less the substrate's.", "work_of_separation_J_per_m2": "The energy to part the interface into two relaxed slabs, with the film still strained.", "shortest_distance_across_A": "The shortest distance between an atom of the substrate and one of the film.", "interface_dipole_eV": "How far joining raises the film's levels against the substrate's, from where a common vacuum level puts them."}, "search": ["the learned potential PET-MAD, with D3's dispersion, relaxed 48 placings of 3 pairs of endings, and has a work of separation of 1.44 J/m² for this one", "CrN ends, before relaxing and in one cell of its face, in Cr₂N₂, Cr₂N₂ at 2.1 Å", "ZrOS ends, before relaxing and in one cell of its face, in Zr, OS at 0.5 Å, OS at 1.5 Å, Zr at 2.0 Å", "ZrOS is chiral, and the search may have laid it in either hand", "the potential has no spin, and was given Al in place of Cr", "in the search, magnetic CrN kept its bulk's structure throughout"], "other_endings": ["in the same DFT with ZrOS ending in OS, Zr at 0.5 Å, Zr at 1.4 Å, OS at 1.9 Å, which ranks 0.37 J/m² behind: valence offset −1.36 eV, conduction offset +0.50 eV, dipole +0.55 eV and work of separation 1.70 J/m², with a bare ionisation energy of 6.83 eV for ZrOS and O–Cr nearest across (its joined cell's furthest atom, of O, moved 0.40 Å)", "in the same DFT with ZrOS ending in S, O at 1.0 Å, Zr at 1.5 Å, Zr at 2.3 Å, which ranks 1.53 J/m² behind: valence offset −1.93 eV, conduction offset −0.07 eV, dipole +0.80 eV and work of separation 0.57 J/m², with a bare ionisation energy of 7.65 eV for ZrOS and S–Cr nearest across (its joined cell's furthest atom, of O, moved 0.35 Å; less sure, for next to no gap in the joined cell)"], "bonding": "shortest distance across 2.08 Å (O–Cr, the film's atom first); contacts within 1.17 times their covalent radii and 0.7 Å of both atoms' shortest: O–Cr 2.9 per nm² at 2.08 Å, Zr–N 2.9 per nm² at 2.09 Å, S–Cr 2.9 per nm² at 2.41 Å", "magnetism": ["bulk CrN is antiferromagnetic, with 2.8 µB on Cr, which came lowest from 3 collinear starts in VASP's r²SCAN before it was relaxed, by 23 meV for each magnetic atom; longer and non-collinear orders weren't tried, and the real crystal's may differ", "in our DFT code's spheres, which differ from VASP's, its magnetic atoms nearest the interface have 2.2 to 2.3 µB on Cr, against 2.3 µB on Cr at the bare face; inside the slab they have 2.3 to 2.4 µB on Cr", "CrN's cells are counted as magnetic ones, and its slab's moments needn't cancel", "with spins started as in the bulk, the joined cell has 0.0 µB, and its parts 0.0"], "moments_of_the_structures_atoms_bohr_magnetons": [2.42, -0.0, -2.42, 0.0, 2.35, 0.04, -2.35, -0.04, 2.37, -0.0, -2.37, 0.0, 2.37, -0.0, -2.36, 0.0, 2.36, 0.0, -2.36, -0.0, 2.37, 0.0, -2.36, -0.0, 2.37, 0.0, -2.37, 0.0, 2.34, -0.0, -2.37, -0.0, 2.36, -0.01, -2.36, -0.01, 2.34, -0.03, -2.26, 0.02, 2.26, 0.01, -2.25, -0.01, 2.42, -0.0, -2.42, 0.0, 2.35, 0.04, -2.35, -0.04, 2.37, -0.0, -2.37, 0.0, 2.37, -0.0, -2.36, 0.0, 2.36, 0.0, -2.36, -0.0, 2.37, -0.0, -2.36, -0.0, 2.37, 0.0, -2.37, -0.0, 2.33, -0.0, -2.35, -0.0, 2.35, -0.0, -2.35, -0.01, 2.3, -0.03, -2.25, 0.0, 2.33, 0.0, -2.33, -0.01, 0.0, -0.0, -0.0, -0.0, -0.0, 0.0, -0.0, 0.0, -0.0, -0.0, 0.0, -0.0, -0.0, 0.0, -0.0, -0.0, 0.0, 0.0, -0.0, 0.0, -0.0, 0.0, -0.0, -0.0, -0.0, -0.0, 0.0, -0.0, -0.0, -0.0, -0.0, 0.0, -0.0, -0.0, 0.0, 0.0, -0.0, 0.0, -0.01, 0.01, 0.0, -0.0], "structure": {"cell_A": [[0.0, 5.765, 0.0], [-5.971, 0.0, 0.0], [0.0, 0.0, 53.76]], "symbols": "Cr N Cr N Cr N Cr N Cr N Cr N Cr N Cr N Cr N Cr N Cr N Cr N Cr N Cr N Cr N Cr N Cr N Cr N Cr N Cr N Cr N Cr N Cr N Cr N Cr N Cr N Cr N Cr N Cr N Cr N Cr N Cr N Cr N Cr N Cr N Cr N Cr N Cr N Cr N Cr N Cr N Cr N Cr N Cr N Zr O S S O Zr Zr O S S O Zr Zr O S S O Zr Zr O S S O Zr Zr O S S O Zr Zr O S S O Zr Zr O S S O Zr", "substrate_atoms": 88, "positions_from_the_learned_potential_A": [[-0.0, 1.84, 6.55], [-1.49, 3.28, 6.55], [-0.0, 4.72, 6.55], [-1.49, 0.4, 6.55], [-1.49, 3.38, 8.62], [-0.0, 4.83, 8.62], [-1.49, 0.5, 8.62], [-0.0, 1.94, 8.62], [-0.0, 4.93, 10.7], [-1.49, 0.61, 10.7], [-0.0, 2.05, 10.7], [-1.49, 3.49, 10.7], [-1.49, 0.71, 12.77], [-0.0, 2.15, 12.77], [-1.49, 3.59, 12.77], [-0.0, 5.03, 12.77], [-0.0, 2.26, 14.84], [-1.49, 3.7, 14.84], [-0.0, 5.14, 14.84], [-1.49, 0.82, 14.84], [-1.49, 3.8, 16.91], [-0.0, 5.24, 16.91], [-1.49, 0.92, 16.91], [-0.0, 2.36, 16.91], [-0.0, 5.35, 18.99], [-1.49, 1.02, 18.99], [-0.0, 2.47, 18.99], [-1.49, 3.91, 18.99], [-1.49, 1.13, 21.06], [-0.0, 2.57, 21.06], [-1.49, 4.01, 21.06], [-0.0, 5.45, 21.06], [-0.0, 2.67, 23.13], [-1.49, 4.12, 23.13], [-0.0, 5.56, 23.13], [-1.49, 1.23, 23.13], [-1.49, 4.22, 25.2], [0.0, 5.66, 25.2], [-1.49, 1.34, 25.2], [-0.0, 2.78, 25.2], [-2.99, -0.0, 27.28], [-1.49, 1.44, 27.28], [-2.99, 2.88, 27.28], [-1.49, 4.32, 27.28], [-2.99, 1.84, 6.55], [-4.48, 3.28, 6.55], [-2.99, 4.72, 6.55], [-4.48, 0.4, 6.55], [-4.48, 3.38, 8.62], [-2.99, 4.83, 8.62], [-4.48, 0.5, 8.62], [-2.99, 1.94, 8.62], [-2.99, 4.93, 10.7], [-4.48, 0.61, 10.7], [-2.99, 2.05, 10.7], [-4.48, 3.49, 10.7], [-4.48, 0.71, 12.77], [-2.99, 2.15, 12.77], [-4.48, 3.59, 12.77], [-2.99, 5.03, 12.77], [-2.99, 2.26, 14.84], [-4.48, 3.7, 14.84], [-2.99, 5.14, 14.84], [-4.48, 0.82, 14.84], [-4.48, 3.8, 16.91], [-2.99, 5.24, 16.91], [-4.48, 0.92, 16.91], [-2.99, 2.36, 16.91], [-2.99, 5.35, 18.99], [-4.48, 1.02, 18.99], [-2.99, 2.47, 18.99], [-4.48, 3.91, 18.99], [-4.48, 1.13, 21.06], [-2.99, 2.57, 21.06], [-4.48, 4.01, 21.06], [-2.99, 5.45, 21.06], [-2.99, 2.67, 23.13], [-4.48, 4.12, 23.13], [-2.99, 5.56, 23.13], [-4.48, 1.23, 23.13], [-4.48, 4.22, 25.2], [-2.99, 5.66, 25.2], [-4.48, 1.34, 25.2], [-2.99, 2.78, 25.2], [0.0, 0.0, 27.28], [-4.48, 1.44, 27.28], [0.0, 2.88, 27.28], [-4.48, 4.32, 27.28], [-4.45, 4.33, 46.86], [-2.71, 5.03, 47.21], [-0.06, 0.43, 47.13], [-3.23, 2.32, 46.09], [-0.14, 3.27, 46.1], [-1.59, 4.61, 45.64], [-5.55, 1.72, 44.84], [-1.2, 0.44, 44.36], [-4.11, 5.16, 44.39], [-1.09, 3.23, 43.33], [-4.22, 2.21, 43.27], [-2.54, 1.0, 42.87], [-4.64, 3.83, 42.05], [-3.01, 5.12, 41.62], [-0.14, 0.34, 41.56], [-3.13, 2.31, 40.6], [-0.03, 3.29, 40.55], [-1.66, 4.58, 40.12], [-5.57, 1.69, 39.28], [-1.23, 0.4, 38.85], [-4.1, 5.19, 38.79], [-1.11, 3.22, 37.83], [-4.21, 2.24, 37.77], [-2.58, 0.95, 37.35], [-4.64, 3.83, 36.5], [-3.01, 5.12, 36.08], [-0.14, 0.34, 36.02], [-3.13, 2.31, 35.06], [-0.03, 3.29, 35.0], [-1.66, 4.58, 34.57], [-5.55, 1.68, 33.76], [-1.21, 0.41, 33.3], [-4.09, 5.18, 33.28], [-1.13, 3.24, 32.26], [-4.23, 2.21, 32.25], [-2.6, 0.94, 31.83], [-4.68, 3.81, 30.96], [-3.15, 5.18, 30.52], [-0.16, 0.29, 30.39], [-3.09, 2.31, 29.66], [-5.88, 3.16, 29.41], [-1.53, 4.24, 29.57]], "relaxed_positions_A": [[0.0, 1.84, 6.55], [-1.49, 3.28, 6.55], [0.0, 4.72, 6.55], [-1.49, 0.4, 6.55], [-1.49, 3.38, 8.62], [0.0, 4.83, 8.62], [-1.49, 0.5, 8.62], [0.0, 1.94, 8.62], [0.0, 4.93, 10.7], [-1.49, 0.61, 10.7], [0.0, 2.05, 10.7], [-1.49, 3.49, 10.7], [-1.49, 0.71, 12.77], [0.0, 2.15, 12.77], [-1.49, 3.59, 12.77], [0.0, 5.03, 12.77], [0.0, 2.26, 14.84], [-1.49, 3.7, 14.84], [0.0, 5.14, 14.84], [-1.49, 0.82, 14.84], [-1.49, 3.8, 16.91], [0.0, 5.24, 16.91], [-1.49, 0.92, 16.91], [0.0, 2.36, 16.91], [0.0, 5.35, 18.99], [-1.49, 1.02, 18.99], [0.0, 2.47, 18.99], [-1.49, 3.91, 18.99], [-1.49, 1.13, 21.06], [0.0, 2.57, 21.06], [-1.49, 4.01, 21.06], [0.0, 5.45, 21.06], [-0.0, 2.68, 23.13], [-1.49, 4.12, 23.15], [-0.0, 5.56, 23.12], [-1.49, 1.23, 23.1], [-1.49, 4.24, 25.22], [-0.01, 5.66, 25.25], [-1.48, 1.36, 25.19], [-0.0, 2.79, 25.21], [-3.04, 0.09, 27.16], [-1.48, 1.45, 27.17], [-3.02, 2.79, 27.24], [-1.53, 4.34, 27.37], [-2.99, 1.84, 6.55], [-4.48, 3.28, 6.55], [-2.99, 4.72, 6.55], [-4.48, 0.4, 6.55], [-4.48, 3.38, 8.62], [-2.99, 4.83, 8.62], [-4.48, 0.5, 8.62], [-2.99, 1.94, 8.62], [-2.99, 4.93, 10.7], [-4.48, 0.61, 10.7], [-2.99, 2.05, 10.7], [-4.48, 3.49, 10.7], [-4.48, 0.71, 12.77], [-2.99, 2.15, 12.77], [-4.48, 3.59, 12.77], [-2.99, 5.03, 12.77], [-2.99, 2.26, 14.84], [-4.48, 3.7, 14.84], [-2.99, 5.14, 14.84], [-4.48, 0.82, 14.84], [-4.48, 3.8, 16.91], [-2.99, 5.24, 16.91], [-4.48, 0.92, 16.91], [-2.99, 2.36, 16.91], [-2.99, 5.35, 18.99], [-4.48, 1.02, 18.99], [-2.99, 2.47, 18.99], [-4.48, 3.91, 18.99], [-4.48, 1.13, 21.06], [-2.99, 2.57, 21.06], [-4.48, 4.01, 21.06], [-2.99, 5.45, 21.06], [-2.99, 2.68, 23.13], [-4.48, 4.12, 23.11], [-2.99, 5.56, 23.11], [-4.48, 1.23, 23.09], [-4.48, 4.24, 25.21], [-2.98, 5.65, 25.21], [-4.49, 1.36, 25.15], [-2.99, 2.79, 25.19], [0.02, 0.08, 27.29], [-4.5, 1.45, 27.13], [0.06, 2.88, 27.3], [-4.46, 4.35, 27.23], [-4.44, 4.26, 46.8], [-2.69, 4.96, 47.15], [-0.04, 0.36, 47.07], [-3.21, 2.25, 46.03], [-0.12, 3.2, 46.04], [-1.57, 4.54, 45.58], [-5.53, 1.65, 44.79], [-1.18, 0.37, 44.31], [-4.09, 5.09, 44.34], [-1.07, 3.16, 43.27], [-4.2, 2.14, 43.22], [-2.52, 0.93, 42.82], [-4.62, 3.76, 41.99], [-3.0, 5.05, 41.56], [-0.12, 0.26, 41.5], [-3.11, 2.24, 40.55], [-0.01, 3.22, 40.49], [-1.64, 4.51, 40.06], [-5.55, 1.62, 39.22], [-1.21, 0.33, 38.79], [-4.08, 5.12, 38.73], [-1.09, 3.15, 37.78], [-4.19, 2.17, 37.72], [-2.56, 0.88, 37.29], [-4.62, 3.76, 36.45], [-3.0, 5.05, 36.02], [-0.12, 0.26, 35.96], [-3.11, 2.24, 35.0], [-0.01, 3.22, 34.95], [-1.64, 4.51, 34.52], [-5.53, 1.61, 33.68], [-1.19, 0.32, 33.23], [-4.08, 5.11, 33.23], [-1.11, 3.14, 32.21], [-4.2, 2.14, 32.19], [-2.58, 0.84, 31.75], [-4.66, 3.73, 30.89], [-3.13, 5.07, 30.48], [-0.13, 0.23, 30.25], [-3.08, 2.18, 29.57], [-5.83, 3.08, 29.37], [-1.54, 4.15, 29.45]], "largest_force_eV_per_A": 0.043}, "run_times": ["structure search with the learned potential PET-MAD and D3 (130 atoms): 239 s on 16 vCPUs (AMD EPYC).", "r²SCAN+rVV10 potentials and edges of a bulk crystal in our DFT code, 2 runs (4 to 12 atoms): 5 s each on 16 vCPUs (AMD EPYC).", "HSE06 band edges of a bulk crystal in our DFT code, 2 runs (4 to 12 atoms): 12 to 26 s each on 16 vCPUs (AMD EPYC, Intel Xeon).", "r²SCAN+rVV10 relaxation of a slab in our DFT code, 7 runs (42 to 130 atoms): 30 to 3,464 s each on 16 vCPUs (AMD EPYC, Intel Xeon).", "r²SCAN+rVV10 single point of a slab in our DFT code, 7 runs (42 to 130 atoms): 18 to 766 s each on 16 vCPUs (AMD EPYC, Intel Xeon)."]}